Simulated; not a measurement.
{"material": "F-43m BeSe(100) on I-42d MgGeP₂(001)", "family": "junctions of semiconductors and insulators", "design": {"substrate": "MgGeP2", "film": "BeSe", "fit": 1}, "method": "One abrupt interface between two stoichiometric slabs in vacuum, at 0 K, with the film strained to the substrate. Indices are on the axes of each space group's standard setting. Each crystal was relaxed beforehand in r²SCAN+rVV10 in VASP. The learned potential PET-MAD ranked its faces and endings, and with D3 chose the arrangement, and but for magnetic metals and some other magnets set the film's thinning and inner displacements and each slab's far face, which DFT holds as they are. r²SCAN+rVV10 in our DFT code (PAW, 480 eV, dipole correction) relaxed up to 6 Å on each side of the interface, and the same atoms of each slab alone, for up to three pairs of endings. The values are those of the pair with the highest work of separation less the cost of its two cuts, which is the potential's less what the bare slabs gain in DFT. Band edges are those of the unstrained bulk crystals in HSE06, plus any spin–orbit shift from r²SCAN in VASP, lined up by the atoms' potentials in each slab's middle, and followed to the interface along any field there.", "check_against_measurements": {"summary": "The valence offsets were compared with published measurements on 103 pairs, whatever face was measured, and the conduction offsets on 40, many of them derived from measured gaps. They were 0.91 and 0.93 eV off (root mean square). Half of the valence offsets were within 0.38 eV, but 19 missed by over 1 eV, and the worst by 3.9 eV. Sorted afterwards, those with a face that is said to be made neutral by a partly filled plane, or with a warning of a field, did no better than predicting no change, and those with a gap of over 6 eV were about 1.2 eV off. The work and the dipole are unchecked. About a fifth of the library was added after this comparison: most of its magnets, ordered alloys and semimetals, every crystal of over 24 atoms, and those with Pr, Nd or a noble gas.", "properties": {"valence offset": {"bar": "missed, with a mean error in a change of 0.92 eV, against a bar of 0.35 and 1.76 for predicting no change", "least_change_taken_as_resolved": "0.95 eV"}, "conduction offset": {"bar": "missed, with a mean error in a change of 0.70 eV, against a bar of 0.35 and 1.42 for predicting no change", "least_change_taken_as_resolved": "0.95 eV"}}}, "known_limit": "Our DFT code often warns that a k-mesh, which is shifted off Γ, lacks the crystal's symmetry. For 107 bulk crystals with that warning, the HSE06 gaps were within 0.1 eV of VASP's. Its effect on the slabs is untested.", "warnings": ["Nothing tests how far the two crystals would react in time, or whether this interface could be grown. Other faces, endings or oxygen contents can give very different values."], "caution": "Some of these results are doubtful; see the notes after them.", "substrate": {"formula": "MgGeP2", "space_group": "I-42d", "lattice_lengths_A": [5.746, 5.746, 10.588], "face": "(001)", "cells_in_the_ending": 1, "outer_planes_before_relaxing": "P, MgGe at 1.3 Å, P₂ at 2.6 Å (the cut goes through a plane of P₂, and leaves it partly filled, with P)", "on_the_relaxed_bare_face": "each element's outermost atom lies at a depth of 0.0 Å for P, 0.6 Å for Mg and 1.5 Å for Ge", "hse06_gap_eV": 2.09, "r2scan_rvv10_gap_without_spin_orbit_coupling_eV": 1.67, "spin_orbit_coupling_included": true, "bare_ionisation_energy_eV": 5.74, "bare_electron_affinity_eV": 3.65}, "film": {"formula": "BeSe", "space_group": "F-43m", "lattice_lengths_A": [5.156, 5.156, 5.156], "face": "(100)", "cells_in_the_ending": 2, "outer_planes_before_relaxing": "Se, Be₂ at 1.3 Å, Se₂ at 2.6 Å", "on_the_relaxed_bare_face": "each element's outermost atom lies at a depth of 0.0 Å for Se and 1.5 Å for Be", "note": "The lattice lengths are the unstrained crystal's, and the bare levels the strained film's.", "hse06_gap_eV": 3.34, "r2scan_rvv10_gap_without_spin_orbit_coupling_eV": 3.06, "spin_orbit_coupling_included": true, "bare_ionisation_energy_eV": 7.63, "bare_electron_affinity_eV": 4.29}, "fit": "10 cells of BeSe(100) on 4 of MgGeP₂(001), with [012] along [100], in 132.1 Å² and 252 atoms; the film is strained by −0.3% and −0.3% in the plane and +0.3% along its normal", "values": {"valence_offset_eV": -0.8, "conduction_offset_eV": 0.45, "work_of_separation_J_per_m2": 1.48, "shortest_distance_across_A": 2.09, "interface_dipole_eV": 1.09, "alignment": "straddling (type I), with the lower conduction edge in MgGeP₂ and the higher valence edge in MgGeP₂"}, "standard_errors": {}, "definitions": {"valence_offset_eV": "The film's valence edge less the substrate's.", "conduction_offset_eV": "The film's conduction edge less the substrate's.", "work_of_separation_J_per_m2": "The energy to part the interface into two relaxed slabs, with the film still strained.", "shortest_distance_across_A": "The shortest distance between an atom of the substrate and one of the film.", "interface_dipole_eV": "How far joining raises the film's levels against the substrate's, from where a common vacuum level puts them."}, "search": ["the learned potential PET-MAD, with D3's dispersion, relaxed 64 placings of 2 pairs of endings, and has a work of separation of 1.47 J/m² for this one", "MgGeP₂ ends, before relaxing and in one cell of its face, in P, MgGe at 1.3 Å, P₂ at 2.6 Å (the cut goes through a plane of P₂, and leaves it partly filled, with P)", "BeSe(100) is made neutral by a partly filled outer plane, and ends, before relaxing and in 2 cells of its face, in Se, Be₂ at 1.3 Å, Se₂ at 2.6 Å"], "other_endings": ["in the same DFT with BeSe ending in Be, Se₂ at 1.3 Å, Be₂ at 2.6 Å, which ranks 0.51 J/m² behind: valence offset −0.06 eV, conduction offset +1.19 eV, dipole +0.46 eV and work of separation 0.87 J/m², with a bare ionisation energy of 6.25 eV for BeSe and Be–P nearest across (its joined cell's furthest atom, of P, moved 1.58 Å; less sure, for a rearranged joined cell and a rearranged bare slab)"], "bonding": "shortest distance across 2.09 Å (Be–P, the film's atom first); contacts within 1.17 times their covalent radii and 0.7 Å of both atoms' shortest: Be–P 5.3 per nm² at 2.09–2.27 Å, Se–P 0.8 per nm² at 2.34 Å, Se–Ge 2.3 per nm² at 2.42–2.72 Å, Se–Mg 3.8 per nm² at 2.45–2.79 Å", "structure": {"cell_A": [[11.491, 0.0, 0.0], [0.0, 11.491, 0.0], [0.0, 0.0, 50.4]], "symbols": "P Mg Ge P P Mg Ge P P Mg Ge P P Mg Ge P P Mg Ge P P Mg Ge P P Mg Ge P P Mg Ge P P Mg Ge P P Mg Ge P P Mg Ge P P Mg Ge P P Mg Ge P P Mg Ge P P Mg Ge P P Mg Ge P P Mg Ge P P Mg Ge P P Mg Ge P P Mg Ge P P Mg Ge P P Mg Ge P P Mg Ge P P Mg Ge P P Mg Ge P P Mg Ge P P Mg Ge P P Mg Ge P Se Be Be Se Se Be Be Se Se Be Be Se Se Be Be Se Se Be Be Se Se Be Be Se Se Be Be Se Se Be Be Se Se Be Be Se Se Be Be Se Se Be Be Se Se Be Be Se Se Be Be Se Se Be Be Se Se Be Be Se Se Be Be Se Se Be Be Se Se Be Be Se Se Be Be Se Se Be Be Se Se Be Be Se Se Be Be Se Se Be Be Se Se Be Be Se Se Be Be Se Se Be Be Se Se Be Be Se Se Be Be Se Se Be Be Se Se Be Be Se Se Be Be Se Se Be Be Se Se Be Be Se Se Be Be Se Se Be Be Se", "substrate_atoms": 112, "positions_from_the_learned_potential_A": [[1.78, 5.03, 6.6], [2.58, 3.06, 7.89], [0.43, 11.16, 8.25], [1.27, 1.48, 9.39], [4.48, 4.21, 9.28], [2.94, 0.01, 10.63], [11.48, 2.87, 10.74], [4.31, 1.6, 12.04], [1.46, 4.16, 11.99], [0.0, 0.0, 13.34], [2.87, 2.87, 13.34], [4.14, 4.31, 14.67], [1.61, 1.44, 14.67], [0.0, 2.87, 15.99], [2.87, 0.0, 15.99], [1.44, 4.48, 17.31], [4.31, 1.26, 17.31], [2.87, 2.87, 18.64], [0.0, 0.0, 18.64], [1.25, 1.47, 19.98], [4.4, 4.36, 20.0], [2.88, 11.48, 21.22], [0.03, 2.89, 21.38], [4.59, 1.32, 22.56], [1.56, 3.86, 22.94], [10.96, 11.45, 23.99], [3.04, 2.12, 24.03], [2.89, 11.49, 25.41], [1.78, 10.77, 6.6], [2.58, 8.8, 7.89], [0.43, 5.41, 8.25], [1.27, 7.23, 9.39], [4.48, 9.96, 9.28], [2.94, 5.75, 10.63], [11.48, 8.61, 10.74], [4.31, 7.34, 12.04], [1.46, 9.91, 11.99], [0.0, 5.75, 13.34], [2.87, 8.62, 13.34], [4.14, 10.06, 14.67], [1.61, 7.18, 14.67], [0.0, 8.62, 15.99], [2.87, 5.75, 15.99], [1.44, 10.23, 17.31], [4.31, 7.01, 17.31], [2.87, 8.62, 18.64], [0.0, 5.75, 18.64], [1.33, 7.14, 20.01], [4.5, 10.02, 19.97], [2.87, 5.75, 21.51], [0.04, 8.64, 21.23], [4.14, 7.65, 22.92], [1.18, 10.17, 22.56], [0.4, 5.93, 24.06], [2.61, 9.27, 24.11], [1.63, 7.72, 25.54], [7.53, 5.03, 6.6], [8.33, 3.06, 7.89], [6.18, 11.16, 8.25], [7.01, 1.48, 9.39], [10.23, 4.21, 9.28], [8.69, 0.01, 10.63], [5.73, 2.87, 10.74], [10.05, 1.6, 12.04], [7.21, 4.16, 11.99], [5.75, 0.0, 13.34], [8.62, 2.87, 13.34], [9.88, 4.31, 14.67], [7.36, 1.44, 14.67], [5.75, 2.87, 15.99], [8.62, 0.0, 15.99], [7.18, 4.48, 17.31], [10.06, 1.26, 17.31], [8.62, 2.87, 18.64], [5.75, 0.0, 18.64], [6.99, 1.46, 19.9], [10.27, 4.28, 19.97], [8.61, 11.47, 21.09], [5.69, 2.86, 21.2], [9.82, 1.69, 22.48], [6.98, 4.3, 22.48], [6.35, 0.1, 24.06], [8.33, 2.95, 23.74], [7.5, 1.9, 25.54], [7.53, 10.77, 6.6], [8.33, 8.8, 7.89], [6.18, 5.41, 8.25], [7.01, 7.23, 9.39], [10.23, 9.96, 9.28], [8.69, 5.75, 10.63], [5.73, 8.61, 10.74], [10.05, 7.34, 12.04], [7.21, 9.91, 11.99], [5.75, 5.75, 13.34], [8.62, 8.62, 13.34], [9.88, 10.06, 14.67], [7.36, 7.18, 14.67], [5.75, 8.62, 15.99], [8.62, 5.75, 15.99], [7.18, 10.23, 17.31], [10.06, 7.01, 17.31], [8.62, 8.62, 18.64], [5.75, 5.75, 18.64], [6.96, 7.21, 19.98], [10.25, 10.03, 19.9], [8.63, 5.74, 21.19], [5.7, 8.61, 21.39], [10.27, 7.18, 22.51], [7.39, 9.78, 22.52], [5.5, 5.73, 23.98], [8.71, 8.31, 23.78], [7.71, 6.55, 25.06], [4.06, 9.23, 43.8], [4.48, 10.51, 42.24], [3.63, 7.95, 42.25], [5.21, 6.93, 41.08], [1.76, 8.08, 41.08], [5.81, 8.65, 39.78], [2.31, 9.81, 39.78], [4.06, 9.23, 38.51], [2.91, 5.78, 38.49], [4.63, 10.96, 37.21], [3.48, 7.51, 37.21], [5.21, 6.93, 35.92], [1.76, 8.08, 35.92], [5.78, 8.66, 34.63], [2.33, 9.81, 34.63], [4.06, 9.23, 33.34], [2.91, 5.78, 33.34], [4.63, 10.96, 32.04], [3.48, 7.51, 32.04], [5.22, 6.95, 30.75], [1.73, 8.07, 30.75], [5.72, 8.69, 29.5], [2.26, 9.81, 29.47], [3.95, 9.24, 28.18], [2.92, 5.79, 28.25], [0.05, 8.65, 26.7], [3.0, 7.62, 27.1], [9.77, 9.58, 25.53], [8.66, 0.04, 43.8], [9.08, 1.31, 42.24], [8.23, 10.25, 42.25], [9.81, 9.23, 41.08], [6.36, 10.38, 41.08], [10.4, 10.95, 39.78], [6.91, 0.62, 39.78], [8.66, 0.04, 38.51], [7.51, 8.08, 38.49], [9.23, 1.76, 37.21], [8.08, 9.81, 37.21], [9.8, 9.23, 35.92], [6.36, 10.38, 35.92], [10.38, 10.96, 34.63], [6.93, 0.61, 34.63], [8.66, 0.04, 33.34], [7.51, 8.08, 33.34], [9.23, 1.76, 32.04], [8.08, 9.81, 32.04], [9.83, 9.24, 30.77], [6.34, 10.41, 30.75], [10.38, 10.93, 29.44], [6.92, 0.63, 29.44], [8.66, 0.04, 28.2], [7.55, 8.18, 28.32], [4.58, 10.95, 26.78], [7.96, 9.89, 26.91], [6.12, 9.81, 25.78], [6.36, 4.63, 43.8], [6.78, 5.91, 42.24], [5.93, 3.36, 42.25], [7.51, 2.34, 41.08], [4.06, 3.49, 41.08], [8.11, 4.05, 39.78], [4.61, 5.22, 39.78], [6.36, 4.63, 38.51], [5.21, 1.19, 38.49], [6.93, 6.36, 37.21], [5.78, 2.91, 37.21], [7.51, 2.34, 35.92], [4.06, 3.49, 35.92], [8.08, 4.06, 34.63], [4.63, 5.21, 34.63], [6.36, 4.63, 33.34], [5.21, 1.19, 33.34], [6.93, 6.36, 32.04], [5.78, 2.91, 32.04], [7.49, 2.34, 30.75], [4.09, 3.5, 30.74], [8.07, 4.06, 29.51], [4.71, 5.22, 29.49], [6.43, 4.68, 28.05], [5.23, 1.21, 28.08], [2.79, 3.94, 27.17], [5.94, 2.86, 26.68], [4.17, 3.79, 25.51], [10.95, 6.93, 43.8], [11.38, 8.21, 42.24], [10.53, 5.66, 42.25], [0.61, 4.63, 41.08], [8.66, 5.79, 41.08], [1.21, 6.35, 39.78], [9.21, 7.52, 39.78], [10.96, 6.93, 38.51], [9.8, 3.49, 38.49], [0.04, 8.66, 37.21], [10.38, 5.21, 37.21], [0.61, 4.63, 35.92], [8.66, 5.78, 35.92], [1.19, 6.36, 34.63], [9.23, 7.51, 34.63], [10.95, 6.93, 33.34], [9.8, 3.49, 33.34], [0.04, 8.66, 32.04], [10.38, 5.21, 32.04], [0.6, 4.61, 30.75], [8.66, 5.78, 30.77], [1.12, 6.34, 29.5], [9.25, 7.51, 29.55], [10.9, 6.91, 28.1], [9.76, 3.38, 28.26], [7.18, 6.52, 27.1], [10.12, 5.13, 27.15], [9.49, 5.06, 25.07], [1.76, 2.34, 43.8], [2.19, 3.61, 42.24], [1.34, 1.06, 42.25], [2.91, 0.04, 41.08], [10.96, 1.19, 41.08], [3.51, 1.75, 39.78], [0.01, 2.92, 39.78], [1.76, 2.34, 38.51], [0.61, 10.38, 38.49], [2.33, 4.06, 37.21], [1.19, 0.61, 37.21], [2.91, 0.04, 35.92], [10.95, 1.19, 35.92], [3.48, 1.76, 34.63], [0.04, 2.91, 34.63], [1.76, 2.34, 33.34], [0.61, 10.38, 33.34], [2.33, 4.06, 32.04], [1.19, 0.61, 32.04], [2.91, 0.03, 30.74], [10.97, 1.16, 30.74], [3.57, 1.75, 29.47], [0.08, 2.88, 29.48], [1.86, 2.3, 28.17], [0.58, 10.35, 28.09], [9.26, 1.65, 26.79], [1.23, 0.57, 26.77], [11.18, 1.68, 25.74]], "relaxed_positions_A": [[1.78, 5.03, 6.6], [2.58, 3.06, 7.89], [0.43, 11.16, 8.25], [1.27, 1.48, 9.39], [4.48, 4.21, 9.28], [2.94, 0.01, 10.63], [11.48, 2.87, 10.74], [4.31, 1.6, 12.04], [1.46, 4.16, 11.99], [0.0, 0.0, 13.34], [2.87, 2.87, 13.34], [4.14, 4.31, 14.67], [1.61, 1.44, 14.67], [0.0, 2.87, 15.99], [2.87, 0.0, 15.99], [1.44, 4.48, 17.31], [4.31, 1.26, 17.31], [2.87, 2.87, 18.64], [0.0, 0.0, 18.64], [1.26, 1.45, 19.99], [4.43, 4.35, 19.99], [2.9, 11.48, 21.29], [0.05, 2.95, 21.32], [4.48, 1.41, 22.62], [1.57, 4.08, 22.7], [11.05, 11.35, 23.92], [2.7, 2.23, 23.99], [3.24, 11.02, 25.41], [1.78, 10.77, 6.6], [2.58, 8.8, 7.89], [0.43, 5.41, 8.25], [1.27, 7.23, 9.39], [4.48, 9.96, 9.28], [2.94, 5.75, 10.63], [11.48, 8.61, 10.74], [4.31, 7.34, 12.04], [1.46, 9.91, 11.99], [0.0, 5.75, 13.34], [2.87, 8.62, 13.34], [4.14, 10.06, 14.67], [1.61, 7.18, 14.67], [0.0, 8.62, 15.99], [2.87, 5.75, 15.99], [1.44, 10.23, 17.31], [4.31, 7.01, 17.31], [2.87, 8.62, 18.64], [0.0, 5.75, 18.64], [1.3, 7.19, 19.96], [4.5, 10.02, 19.98], [2.88, 5.83, 21.4], [0.03, 8.64, 21.24], [4.21, 7.56, 22.9], [1.29, 10.02, 22.63], [0.37, 5.9, 23.97], [2.72, 9.05, 24.2], [1.74, 7.43, 25.55], [7.53, 5.03, 6.6], [8.33, 3.06, 7.89], [6.18, 11.16, 8.25], [7.01, 1.48, 9.39], [10.23, 4.21, 9.28], [8.69, 0.01, 10.63], [5.73, 2.87, 10.74], [10.05, 1.6, 12.04], [7.21, 4.16, 11.99], [5.75, 0.0, 13.34], [8.62, 2.87, 13.34], [9.88, 4.31, 14.67], [7.36, 1.44, 14.67], [5.75, 2.87, 15.99], [8.62, 0.0, 15.99], [7.18, 4.48, 17.31], [10.06, 1.26, 17.31], [8.62, 2.87, 18.64], [5.75, 0.0, 18.64], [7.0, 1.45, 19.91], [10.25, 4.28, 19.93], [8.58, 11.48, 21.19], [5.66, 2.8, 21.23], [9.92, 1.69, 22.51], [7.01, 4.21, 22.5], [5.92, -0.03, 24.22], [8.36, 2.84, 23.76], [7.58, 1.66, 25.52], [7.53, 10.77, 6.6], [8.33, 8.8, 7.89], [6.18, 5.41, 8.25], [7.01, 7.23, 9.39], [10.23, 9.96, 9.28], [8.69, 5.75, 10.63], [5.73, 8.61, 10.74], [10.05, 7.34, 12.04], [7.21, 9.91, 11.99], [5.75, 5.75, 13.34], [8.62, 8.62, 13.34], [9.88, 10.06, 14.67], [7.36, 7.18, 14.67], [5.75, 8.62, 15.99], [8.62, 5.75, 15.99], [7.18, 10.23, 17.31], [10.06, 7.01, 17.31], [8.62, 8.62, 18.64], [5.75, 5.75, 18.64], [6.98, 7.2, 19.99], [10.23, 10.05, 19.94], [8.6, 5.69, 21.18], [5.74, 8.61, 21.39], [10.22, 7.17, 22.49], [7.33, 9.81, 22.64], [5.5, 5.6, 24.0], [8.69, 8.27, 23.8], [7.72, 6.48, 25.07], [4.21, 8.97, 43.83], [4.63, 10.24, 42.28], [3.78, 7.69, 42.28], [5.36, 6.67, 41.11], [1.91, 7.82, 41.11], [5.96, 8.39, 39.81], [2.46, 9.55, 39.81], [4.21, 8.97, 38.54], [3.06, 5.52, 38.52], [4.78, 10.69, 37.25], [3.63, 7.24, 37.25], [5.36, 6.67, 35.95], [1.91, 7.82, 35.95], [5.93, 8.39, 34.66], [2.48, 9.54, 34.66], [4.21, 8.97, 33.37], [3.06, 5.52, 33.37], [4.78, 10.69, 32.08], [3.63, 7.24, 32.08], [5.37, 6.67, 30.81], [1.87, 7.8, 30.79], [5.89, 8.41, 29.55], [2.4, 9.54, 29.5], [4.11, 8.89, 28.28], [3.03, 5.52, 28.31], [0.19, 8.4, 26.71], [3.11, 7.33, 27.13], [9.93, 9.42, 25.54], [8.81, -0.23, 43.83], [9.23, 1.05, 42.28], [8.38, 9.99, 42.28], [9.96, 8.97, 41.11], [6.51, 10.12, 41.11], [10.55, 10.68, 39.81], [7.06, 0.36, 39.81], [8.81, -0.22, 38.54], [7.66, 7.82, 38.52], [9.38, 1.5, 37.25], [8.23, 9.54, 37.25], [9.95, 8.97, 35.95], [6.51, 10.12, 35.95], [10.53, 10.69, 34.66], [7.08, 0.35, 34.66], [8.8, -0.22, 33.37], [7.66, 7.82, 33.37], [9.38, 1.5, 32.08], [8.23, 9.54, 32.08], [9.98, 8.99, 30.8], [6.49, 10.15, 30.78], [10.55, 10.69, 29.44], [7.05, 0.38, 29.44], [8.8, -0.18, 28.23], [7.72, 7.93, 28.38], [4.71, 10.5, 26.87], [8.16, 9.65, 26.96], [6.34, 9.52, 25.85], [6.51, 4.37, 43.83], [6.93, 5.65, 42.28], [6.08, 3.1, 42.28], [7.66, 2.07, 41.11], [4.21, 3.22, 41.11], [8.26, 3.79, 39.81], [4.76, 4.96, 39.81], [6.51, 4.37, 38.54], [5.36, 0.93, 38.52], [7.08, 6.1, 37.25], [5.93, 2.65, 37.25], [7.66, 2.07, 35.95], [4.21, 3.22, 35.95], [8.23, 3.8, 34.66], [4.78, 4.95, 34.66], [6.51, 4.37, 33.37], [5.36, 0.92, 33.37], [7.08, 6.1, 32.08], [5.93, 2.65, 32.08], [7.64, 2.08, 30.78], [4.24, 3.23, 30.77], [8.22, 3.81, 29.51], [4.86, 4.96, 29.51], [6.57, 4.44, 28.08], [5.36, 0.92, 28.08], [2.94, 3.71, 27.16], [6.01, 2.63, 26.65], [4.29, 3.69, 25.51], [11.1, 6.67, 43.83], [11.53, 7.94, 42.28], [10.68, 5.39, 42.28], [0.76, 4.37, 41.11], [8.81, 5.52, 41.11], [1.36, 6.09, 39.81], [9.36, 7.25, 39.81], [11.11, 6.67, 38.54], [9.95, 3.22, 38.52], [0.19, 8.39, 37.25], [10.53, 4.95, 37.25], [0.76, 4.37, 35.95], [8.8, 5.52, 35.95], [1.34, 6.1, 34.66], [9.38, 7.24, 34.66], [11.1, 6.67, 33.37], [9.95, 3.22, 33.37], [0.19, 8.39, 32.08], [10.53, 4.95, 32.08], [0.75, 4.34, 30.78], [8.81, 5.52, 30.81], [1.25, 6.08, 29.53], [9.41, 7.25, 29.59], [11.03, 6.67, 28.12], [9.9, 3.15, 28.24], [7.27, 6.31, 27.12], [10.21, 4.92, 27.14], [9.49, 4.94, 25.06], [1.91, 2.07, 43.83], [2.34, 3.35, 42.28], [1.48, 0.8, 42.28], [3.06, -0.22, 41.11], [11.11, 0.93, 41.11], [3.66, 1.49, 39.81], [0.16, 2.66, 39.81], [1.91, 2.07, 38.54], [0.76, 10.12, 38.52], [2.48, 3.8, 37.25], [1.34, 0.35, 37.25], [3.06, -0.22, 35.95], [11.1, 0.92, 35.95], [3.63, 1.5, 34.66], [0.19, 2.65, 34.66], [1.91, 2.07, 33.37], [0.76, 10.12, 33.37], [2.48, 3.8, 32.08], [1.34, 0.35, 32.08], [3.06, -0.23, 30.77], [11.12, 0.92, 30.76], [3.72, 1.48, 29.47], [0.24, 2.62, 29.44], [2.03, 2.03, 28.15], [0.75, 10.1, 28.1], [9.37, 1.4, 26.76], [1.5, 0.25, 26.67], [11.34, 1.41, 25.79]], "largest_force_eV_per_A": 0.022}, "notes_on_the_results": {"warnings": ["MgGeP₂'s bare levels, and so the dipole, are those of its partly filled plane, and may be far from a real surface's. So may the line-up, where the crystals hardly bond.", "BeSe's bare levels, and so the dipole, are those of its partly filled plane, and may be far from a real surface's. So may the line-up, where the crystals hardly bond.", "The joined cell has rearranged, moving an atom of P in MgGeP₂ by 2.5 Å and an atom of Se in BeSe by 3.8 Å, and another search could end elsewhere.", "The crystals have begun to react or mix, and the values include that. These atoms have lost at least half of their shortest bonds to their own crystal, and are bonded to the other: 1 Se of BeSe (from Be to P).", "Alone, the slab of MgGeP₂ has rearranged, moving an atom of Mg by 1.3 Å. Its bare levels are that slab's, and the work is measured against it."]}, "run_times": ["structure search with the learned potential PET-MAD and D3 (252 atoms): 775 s on 16 vCPUs (AMD EPYC).", "r²SCAN+rVV10 potentials and edges of a bulk crystal in our DFT code, 2 runs (2 to 8 atoms): 5 s each on 16 vCPUs (AMD EPYC, Intel Xeon).", "HSE06 band edges of a bulk crystal in our DFT code, 2 runs (2 to 8 atoms): 9 to 10 s each on 16 vCPUs (AMD EPYC).", "r²SCAN+rVV10 relaxation of a slab in our DFT code, 5 runs (112 to 252 atoms): 122 to 3,409 s each on 16 vCPUs (Intel Xeon).", "r²SCAN+rVV10 single point of a slab in our DFT code, 5 runs (112 to 252 atoms): 86 to 301 s each on 16 vCPUs (Intel Xeon)."]}